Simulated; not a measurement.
{"series": "W clusters on Ta(110)", "what_changes": "the number of atoms", "about": "These values are gathered from the members' own records, and the series may have further members that aren't given here. A pair of members is compared in the methods that have both. The methods disagree on it if two put it in opposite orders, each by more than any stated margin, and it's otherwise too close to tell if one is within that margin. Signs are counted likewise. A percentage is null where the mean size is within the margin. Agreement between methods doesn't show that they're right.", "quantities": [{"quantity": "binding of the last atom, against a lone adatom, in eV", "methods_and_checks": ["Slab DFT in our DFT code, on the lowest flat and heaped clusters that a search with learned potentials and DFT found. Each semilocal method relaxed those, and any hybrid's or VASP's values are single points. A positive binding is a gain. One that breaks or much stretches a bond of the slab counts as reacted, and is used only where no other was found, or where most clusters react. A cluster is heaped if an atom sits on top of others, or stands over 1.2 Å above one and clearly further from the slab, so an upright one counts. Any other is called flat, and can be tilted, puckered or even three-dimensional. Either may be a saddle. This method missed our own marks against measurements. In r²SCAN+rVV10, dimers' binding on metals had a median error of 47% (0.09 eV; always guessing the measured median gives 34%), too strong in 6 of 14, with the right sign in 10 of 11 changes over 0.1 eV. Lone atoms' binding, nearly all on metals, had a median error of 26% (0.53 eV; always guessing the measured median gives 15%), too strong in 21 of 26, with the right sign in 48 of 62 changes over 0.1 eV. Whether the flat cluster of six is the lower gave the observed wetting in 50 of 59 pairs, and wrongly said 'wets' in 9 and 'does not wet' in 0, while guessing that metals alone are wetted gets 50. No nitride, silica or passivated face was among these. The search can miss a form's lowest cluster, and the slab, its mesh or a sheet's cell can be too small. A search of twice the effort from another seed, on 25 random pairs whose surface mostly stays intact, ended over 0.1 eV lower for 8 of 129 structures and as much higher for 1 (by at most 1.2 eV, or 11% of that one's binding against free atoms). It found 6 forms that the first hadn't, and missed 3. With a denser mesh (and a metal one layer thicker) or a wider sheet, the binding per atom of 12 clusters of four against free atoms moved by at most 0.09 eV (2%). Heaped less flat moved by at most 0.11 eV (10% of its mean size), but for one case whose new search missed the lowest heap, by 2.0 eV."], "members": [{"member": "2 atoms", "r²SCAN+rVV10": 0.49, "RPBE": 0.43, "PBEsol": 0.57}, {"member": "3 atoms", "r²SCAN+rVV10": 0.92, "RPBE": 0.73, "PBEsol": 0.96}, {"member": "4 atoms", "r²SCAN+rVV10": 1.13, "RPBE": 1.02, "PBEsol": 1.25}, {"member": "5 atoms", "r²SCAN+rVV10": 0.69, "RPBE": 0.55, "PBEsol": 0.76}, {"member": "6 atoms", "r²SCAN+rVV10": 1.2, "RPBE": 1.07, "PBEsol": 1.32}], "agreement": {"margin": 0.05, "all methods": {"on_each_member's_sign": {"agree": 5, "disagree": 0}, "on_each_pair's_order": {"agree": 9, "disagree": 0, "too_close_to_tell": 1}}, "RPBE against r²SCAN+rVV10": {"on_each_member's_sign": {"agree": 5, "disagree": 0}, "on_each_pair's_order": {"agree": 9, "disagree": 0, "too_close_to_tell": 1}, "mean_difference": -0.126, "mean_absolute_difference_as_percent_of_the_mean_size": 14.2, "mean_absolute_difference_in_changes_between_members_as_percent_of_their_mean_size": 15.6}, "PBEsol against r²SCAN+rVV10": {"on_each_member's_sign": {"agree": 5, "disagree": 0}, "on_each_pair's_order": {"agree": 10, "disagree": 0}, "mean_difference": 0.086, "mean_absolute_difference_as_percent_of_the_mean_size": 9.7, "mean_absolute_difference_in_changes_between_members_as_percent_of_their_mean_size": 11.3}}}, {"quantity": "energy per atom over the bulk metal, in eV", "methods_and_checks": ["Slab DFT in our DFT code, on the lowest flat and heaped clusters that a search with learned potentials and DFT found. Each semilocal method relaxed those, and any hybrid's or VASP's values are single points. A positive binding is a gain. One that breaks or much stretches a bond of the slab counts as reacted, and is used only where no other was found, or where most clusters react. A cluster is heaped if an atom sits on top of others, or stands over 1.2 Å above one and clearly further from the slab, so an upright one counts. Any other is called flat, and can be tilted, puckered or even three-dimensional. Either may be a saddle. This method missed our own marks against measurements. In r²SCAN+rVV10, dimers' binding on metals had a median error of 47% (0.09 eV; always guessing the measured median gives 34%), too strong in 6 of 14, with the right sign in 10 of 11 changes over 0.1 eV. Lone atoms' binding, nearly all on metals, had a median error of 26% (0.53 eV; always guessing the measured median gives 15%), too strong in 21 of 26, with the right sign in 48 of 62 changes over 0.1 eV. Whether the flat cluster of six is the lower gave the observed wetting in 50 of 59 pairs, and wrongly said 'wets' in 9 and 'does not wet' in 0, while guessing that metals alone are wetted gets 50. No nitride, silica or passivated face was among these. The search can miss a form's lowest cluster, and the slab, its mesh or a sheet's cell can be too small. A search of twice the effort from another seed, on 25 random pairs whose surface mostly stays intact, ended over 0.1 eV lower for 8 of 129 structures and as much higher for 1 (by at most 1.2 eV, or 11% of that one's binding against free atoms). It found 6 forms that the first hadn't, and missed 3. With a denser mesh (and a metal one layer thicker) or a wider sheet, the binding per atom of 12 clusters of four against free atoms moved by at most 0.09 eV (2%). Heaped less flat moved by at most 0.11 eV (10% of its mean size), but for one case whose new search missed the lowest heap, by 2.0 eV."], "members": [{"member": "2 atoms", "r²SCAN+rVV10": 1.61, "RPBE": 1.35, "PBEsol": 1.62}, {"member": "3 atoms", "r²SCAN+rVV10": 1.39, "RPBE": 1.18, "PBEsol": 1.4}, {"member": "4 atoms", "r²SCAN+rVV10": 1.22, "RPBE": 1.02, "PBEsol": 1.21}, {"member": "5 atoms", "r²SCAN+rVV10": 1.21, "RPBE": 1.02, "PBEsol": 1.2}, {"member": "6 atoms", "r²SCAN+rVV10": 1.12, "RPBE": 0.93, "PBEsol": 1.09}], "agreement": {"margin": 0.04, "all methods": {"on_each_member's_sign": {"agree": 5, "disagree": 0}, "on_each_pair's_order": {"agree": 9, "disagree": 0, "too_close_to_tell": 1}}, "RPBE against r²SCAN+rVV10": {"on_each_member's_sign": {"agree": 5, "disagree": 0}, "on_each_pair's_order": {"agree": 9, "disagree": 0, "too_close_to_tell": 1}, "mean_difference": -0.21, "mean_absolute_difference_as_percent_of_the_mean_size": 16.0, "mean_absolute_difference_in_changes_between_members_as_percent_of_their_mean_size": 13.8}, "PBEsol against r²SCAN+rVV10": {"on_each_member's_sign": {"agree": 5, "disagree": 0}, "on_each_pair's_order": {"agree": 9, "disagree": 0, "too_close_to_tell": 1}, "mean_difference": -0.006, "mean_absolute_difference_as_percent_of_the_mean_size": 1.1, "mean_absolute_difference_in_changes_between_members_as_percent_of_their_mean_size": 8.6}}}, {"quantity": "heaped less flat, for the whole cluster (positive if flat is lower), in eV", "methods_and_checks": ["Slab DFT in our DFT code, on the lowest flat and heaped clusters that a search with learned potentials and DFT found. Each semilocal method relaxed those, and any hybrid's or VASP's values are single points. A positive binding is a gain. One that breaks or much stretches a bond of the slab counts as reacted, and is used only where no other was found, or where most clusters react. A cluster is heaped if an atom sits on top of others, or stands over 1.2 Å above one and clearly further from the slab, so an upright one counts. Any other is called flat, and can be tilted, puckered or even three-dimensional. Either may be a saddle. This method missed our own marks against measurements. In r²SCAN+rVV10, dimers' binding on metals had a median error of 47% (0.09 eV; always guessing the measured median gives 34%), too strong in 6 of 14, with the right sign in 10 of 11 changes over 0.1 eV. Lone atoms' binding, nearly all on metals, had a median error of 26% (0.53 eV; always guessing the measured median gives 15%), too strong in 21 of 26, with the right sign in 48 of 62 changes over 0.1 eV. Whether the flat cluster of six is the lower gave the observed wetting in 50 of 59 pairs, and wrongly said 'wets' in 9 and 'does not wet' in 0, while guessing that metals alone are wetted gets 50. No nitride, silica or passivated face was among these. The search can miss a form's lowest cluster, and the slab, its mesh or a sheet's cell can be too small. A search of twice the effort from another seed, on 25 random pairs whose surface mostly stays intact, ended over 0.1 eV lower for 8 of 129 structures and as much higher for 1 (by at most 1.2 eV, or 11% of that one's binding against free atoms). It found 6 forms that the first hadn't, and missed 3. With a denser mesh (and a metal one layer thicker) or a wider sheet, the binding per atom of 12 clusters of four against free atoms moved by at most 0.09 eV (2%). Heaped less flat moved by at most 0.11 eV (10% of its mean size), but for one case whose new search missed the lowest heap, by 2.0 eV."], "members": [{"member": "4 atoms", "r²SCAN+rVV10": 2.28, "RPBE": 1.93, "PBEsol": 2.15}, {"member": "5 atoms", "r²SCAN+rVV10": 1.45, "RPBE": 1.35, "PBEsol": 1.43}, {"member": "6 atoms", "r²SCAN+rVV10": 1.79, "RPBE": 1.69, "PBEsol": 1.81}], "agreement": {"margin": 0.05, "all methods": {"on_each_member's_sign": {"agree": 3, "disagree": 0}, "on_each_pair's_order": {"agree": 3, "disagree": 0}}, "RPBE against r²SCAN+rVV10": {"on_each_member's_sign": {"agree": 3, "disagree": 0}, "on_each_pair's_order": {"agree": 3, "disagree": 0}, "mean_difference": -0.183, "mean_absolute_difference_as_percent_of_the_mean_size": 10.0, "mean_absolute_difference_in_changes_between_members_as_percent_of_their_mean_size": 30.1}, "PBEsol against r²SCAN+rVV10": {"on_each_member's_sign": {"agree": 3, "disagree": 0}, "on_each_pair's_order": {"agree": 3, "disagree": 0}, "mean_difference": -0.0433, "mean_absolute_difference_as_percent_of_the_mean_size": 3.1, "mean_absolute_difference_in_changes_between_members_as_percent_of_their_mean_size": 18.1}}}]}